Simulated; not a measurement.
{"material": "I-42d MgGeP₂(110) on Pnnm PtO₂(010)", "family": "junctions of semiconductors and insulators", "design": {"substrate": "PtO2", "film": "MgGeP2", "fit": 1}, "method": "One abrupt interface between two stoichiometric slabs in vacuum, at 0 K, with the film strained to the substrate. Indices are on the axes of each space group's standard setting. Each crystal was relaxed beforehand in r²SCAN+rVV10 in VASP. The learned potential PET-MAD ranked its faces and endings, and with D3 chose the arrangement, and but for magnetic metals and some other magnets set the film's thinning and inner displacements and each slab's far face, which DFT holds as they are. r²SCAN+rVV10 in our DFT code (PAW, 480 eV, dipole correction) relaxed up to 6 Å on each side of the interface, and the same atoms of each slab alone, for up to three pairs of endings. The values are those of the pair with the highest work of separation less the cost of its two cuts, which is the potential's less what the bare slabs gain in DFT. Band edges are those of the unstrained bulk crystals in HSE06, plus any spin–orbit shift from r²SCAN in VASP, lined up by the atoms' potentials in each slab's middle, and followed to the interface along any field there.", "check_against_measurements": {"summary": "The valence offsets were compared with published measurements on 103 pairs, whatever face was measured, and the conduction offsets on 40, many of them derived from measured gaps. They were 0.91 and 0.93 eV off (root mean square). Half of the valence offsets were within 0.38 eV, but 19 missed by over 1 eV, and the worst by 3.9 eV. Sorted afterwards, those with a face that is said to be made neutral by a partly filled plane, or with a warning of a field, did no better than predicting no change, and those with a gap of over 6 eV were about 1.2 eV off. The work and the dipole are unchecked. About a fifth of the library was added after this comparison: most of its magnets, ordered alloys and semimetals, every crystal of over 24 atoms, and those with Pr, Nd or a noble gas.", "properties": {"valence offset": {"bar": "missed, with a mean error in a change of 0.92 eV, against a bar of 0.35 and 1.76 for predicting no change", "least_change_taken_as_resolved": "0.95 eV"}, "conduction offset": {"bar": "missed, with a mean error in a change of 0.70 eV, against a bar of 0.35 and 1.42 for predicting no change", "least_change_taken_as_resolved": "0.95 eV"}}}, "known_limit": "Our DFT code often warns that a k-mesh, which is shifted off Γ, lacks the crystal's symmetry. For 107 bulk crystals with that warning, the HSE06 gaps were within 0.1 eV of VASP's. Its effect on the slabs is untested.", "warnings": ["Nothing tests how far the two crystals would react in time, or whether this interface could be grown. Other faces, endings or oxygen contents can give very different values."], "caution": "Some of these results are doubtful; see the notes after them.", "substrate": {"formula": "PtO2", "space_group": "Pnnm", "lattice_lengths_A": [4.501, 4.525, 3.154], "face": "(010)", "cells_in_the_ending": 1, "outer_planes_before_relaxing": "O, Pt at 1.1 Å, O₂ at 2.2 Å (the cut goes through a plane of O₂, and leaves it partly filled, with O)", "on_the_relaxed_bare_face": "each element's outermost atom lies at a depth of 0.0 Å for O and 1.1 Å for Pt", "hse06_gap_eV": 2.11, "r2scan_rvv10_gap_without_spin_orbit_coupling_eV": 0.87, "spin_orbit_coupling_included": true, "bare_ionisation_energy_eV": 8.48, "bare_electron_affinity_eV": 6.36}, "film": {"formula": "MgGeP2", "space_group": "I-42d", "lattice_lengths_A": [5.746, 5.746, 10.588], "face": "(110)", "cells_in_the_ending": 1, "outer_planes_before_relaxing": "MgGeP₂, MgGeP₂ at 2.2 Å", "on_the_relaxed_bare_face": "each element's outermost atom lies at a depth of 0.0 Å for P, 0.7 Å for Mg and 0.8 Å for Ge", "note": "The lattice lengths are the unstrained crystal's, and the bare levels the strained film's.", "hse06_gap_eV": 2.09, "r2scan_rvv10_gap_without_spin_orbit_coupling_eV": 1.67, "spin_orbit_coupling_included": true, "bare_ionisation_energy_eV": 5.72, "bare_electron_affinity_eV": 3.64}, "fit": "2 cells of MgGeP₂(110) on 6 of PtO₂(010), with [1-10] along [102], in 85.2 Å² and 252 atoms; the film is strained by +3.9% and −4.7% in the plane and −0.3% along its normal", "values": {"valence_offset_eV": 0.62, "conduction_offset_eV": 0.59, "work_of_separation_J_per_m2": 3.14, "shortest_distance_across_A": 1.6, "interface_dipole_eV": -2.14, "alignment": "staggered (type II), with the lower conduction edge in PtO₂ and the higher valence edge in MgGeP₂"}, "standard_errors": {}, "definitions": {"valence_offset_eV": "The film's valence edge less the substrate's.", "conduction_offset_eV": "The film's conduction edge less the substrate's.", "work_of_separation_J_per_m2": "The energy to part the interface into two relaxed slabs, with the film still strained.", "shortest_distance_across_A": "The shortest distance between an atom of the substrate and one of the film.", "interface_dipole_eV": "How far joining raises the film's levels against the substrate's, from where a common vacuum level puts them."}, "search": ["the learned potential PET-MAD, with D3's dispersion, relaxed 32 placings, and has a work of separation of 3.10 J/m² for this one", "PtO₂ ends, before relaxing and in one cell of its face, in O, Pt at 1.1 Å, O₂ at 2.2 Å (the cut goes through a plane of O₂, and leaves it partly filled, with O)", "MgGeP₂ ends, before relaxing and in one cell of its face, in MgGeP₂, MgGeP₂ at 2.2 Å"], "other_endings": [], "bonding": "shortest distance across 1.60 Å (P–O, the film's atom first); contacts within 1.17 times their covalent radii and 0.7 Å of both atoms' shortest: P–O 2.3 per nm² at 1.60–1.65 Å, Ge–O 2.3 per nm² at 1.81–1.85 Å, Mg–O 9.4 per nm² at 1.90–2.19 Å, P–Pt 2.3 per nm² at 2.28–2.29 Å, Mg–Pt 1.2 per nm² at 2.59 Å", "structure": {"cell_A": [[6.309, 4.501, 0.0], [-6.309, 9.003, 0.0], [0.0, 0.0, 53.76]], "symbols": "O Pt O O Pt O O Pt O O Pt O O Pt O O Pt O O Pt O O Pt O O Pt O O Pt O O Pt O O Pt O O Pt O O Pt O O Pt O O Pt O O Pt O O Pt O O Pt O O Pt O O Pt O O Pt O O Pt O O Pt O O Pt O O Pt O O Pt O O Pt O O Pt O O Pt O O Pt O O Pt O O Pt O O Pt O O Pt O O Pt O O Pt O O Pt O O Pt O O Pt O O Pt O O Pt O O Pt O O Pt O O Pt O O Pt O O Pt O O Pt O O Pt O O Pt O O Pt O O Pt O O Pt O O Pt O O Pt O O Pt O O Pt O O Pt O O Pt O O Pt O P Mg Ge P P Mg Ge P P Mg Ge P P Mg Ge P P Mg Ge P P Mg Ge P P Mg Ge P P Mg Ge P P Mg Ge P P Mg Ge P P Mg Ge P P Mg Ge P P Mg Ge P P Mg Ge P P Mg Ge P P Mg Ge P P Mg Ge P P Mg Ge P", "substrate_atoms": 180, "positions_from_the_learned_potential_A": [[-3.16, 7.17, 6.84], [-1.58, 6.72, 7.93], [-3.16, 6.11, 9.02], [-1.58, 8.41, 8.98], [3.15, 9.01, 10.15], [-1.58, 5.13, 11.23], [-3.15, 7.39, 11.32], [-1.58, 6.75, 12.39], [-3.15, 6.12, 13.48], [-1.58, 8.37, 13.57], [-3.15, 4.5, 14.65], [-1.58, 5.13, 15.74], [-3.15, 7.38, 15.83], [-1.58, 6.75, 16.92], [-3.15, 6.12, 18.0], [-1.58, 8.37, 18.1], [-3.15, 4.5, 19.18], [-1.58, 5.13, 20.26], [-3.15, 7.38, 20.36], [-1.58, 6.75, 21.44], [-3.15, 6.12, 22.53], [-1.58, 8.37, 22.62], [-3.16, 4.51, 23.71], [-1.58, 5.17, 24.75], [-3.12, 7.47, 24.92], [-1.56, 6.75, 25.97], [-3.15, 5.94, 26.92], [-1.45, 7.98, 27.55], [3.23, 7.78, 28.91], [-1.34, 3.35, 29.9], [3.15, 2.66, 6.84], [-1.58, 11.22, 7.93], [-3.16, 10.61, 9.02], [4.73, 3.91, 8.98], [-3.16, 9.01, 10.15], [-1.58, 9.64, 11.23], [3.15, 2.89, 11.32], [-1.58, 11.25, 12.39], [-3.15, 10.62, 13.48], [4.73, 3.87, 13.57], [-3.15, 9.0, 14.65], [-1.58, 9.63, 15.74], [3.15, 2.88, 15.83], [-1.58, 11.25, 16.92], [-3.15, 10.62, 18.0], [4.73, 3.87, 18.1], [-3.15, 9.0, 19.18], [-1.58, 9.63, 20.26], [3.15, 2.88, 20.36], [-1.58, 11.25, 21.44], [-3.15, 10.62, 22.53], [4.73, 3.87, 22.62], [-3.14, 9.01, 23.69], [-1.57, 9.66, 24.76], [3.14, 2.95, 24.86], [-1.57, 11.27, 25.93], [-3.16, 10.54, 26.86], [4.69, 3.68, 27.31], [-3.02, 8.96, 28.34], [-1.52, 10.0, 29.19], [-0.0, 2.66, 6.84], [1.57, 2.21, 7.93], [-0.0, 1.61, 9.02], [1.58, 3.91, 8.98], [6.31, 4.5, 10.15], [-4.73, 9.64, 11.23], [-0.0, 2.89, 11.32], [1.58, 2.25, 12.39], [0.0, 1.62, 13.48], [1.58, 3.87, 13.57], [0.0, 0.0, 14.65], [-4.73, 9.63, 15.74], [-0.0, 2.88, 15.83], [1.58, 2.25, 16.92], [0.0, 1.62, 18.0], [1.58, 3.87, 18.1], [0.0, 0.0, 19.18], [-4.73, 9.63, 20.26], [-0.0, 2.88, 20.36], [1.58, 2.25, 21.44], [0.0, 1.62, 22.53], [1.58, 3.87, 22.62], [-6.3, 9.01, 23.68], [-4.72, 9.62, 24.75], [-0.04, 2.92, 24.87], [1.56, 2.23, 25.88], [0.02, 1.38, 26.82], [1.48, 3.77, 27.12], [0.01, 13.43, 28.4], [-4.43, 10.04, 29.29], [-0.0, 7.17, 6.84], [1.57, 6.72, 7.93], [-0.0, 6.11, 9.02], [1.58, 8.41, 8.98], [-0.0, 4.5, 10.15], [1.58, 5.13, 11.23], [-0.0, 7.39, 11.32], [1.58, 6.75, 12.39], [-0.0, 6.12, 13.48], [1.58, 8.37, 13.57], [0.0, 4.5, 14.65], [1.58, 5.13, 15.74], [-0.0, 7.38, 15.83], [1.58, 6.75, 16.92], [-0.0, 6.12, 18.0], [1.58, 8.37, 18.1], [0.0, 4.5, 19.18], [1.58, 5.13, 20.26], [-0.0, 7.38, 20.36], [1.58, 6.75, 21.44], [-0.0, 6.12, 22.53], [1.58, 8.37, 22.62], [-0.01, 4.52, 23.69], [1.57, 5.2, 24.72], [0.02, 7.46, 24.95], [1.58, 6.73, 26.0], [-0.02, 5.9, 26.9], [1.55, 7.84, 27.78], [-0.02, 3.77, 28.46], [1.42, 4.94, 29.43], [-0.0, 11.67, 6.84], [1.57, 11.22, 7.93], [-0.0, 10.61, 9.02], [-4.73, 8.41, 8.98], [-0.0, 9.01, 10.15], [1.58, 9.64, 11.23], [-0.0, 11.89, 11.32], [-4.73, 6.75, 12.39], [0.0, 10.62, 13.48], [-4.73, 8.37, 13.57], [0.0, 9.0, 14.65], [1.58, 9.63, 15.74], [0.0, 11.88, 15.83], [-4.73, 6.75, 16.92], [0.0, 10.62, 18.0], [-4.73, 8.37, 18.1], [0.0, 9.0, 19.18], [1.58, 9.63, 20.26], [0.0, 11.88, 20.36], [-4.73, 6.75, 21.44], [0.0, 10.62, 22.53], [-4.73, 8.37, 22.62], [0.0, 9.02, 23.71], [1.58, 9.67, 24.78], [0.02, 11.95, 24.89], [-4.71, 6.77, 25.95], [0.01, 10.49, 26.86], [-4.66, 7.99, 27.62], [0.07, 9.04, 28.51], [1.19, 10.16, 29.75], [3.15, 7.17, 6.84], [4.73, 6.72, 7.93], [3.15, 6.11, 9.02], [-1.58, 3.91, 8.98], [3.15, 4.5, 10.15], [4.73, 5.13, 11.23], [3.15, 7.39, 11.32], [-1.58, 2.25, 12.39], [3.15, 6.12, 13.48], [-1.58, 3.87, 13.57], [3.15, 4.5, 14.65], [4.73, 5.13, 15.74], [3.15, 7.38, 15.83], [-1.58, 2.25, 16.92], [3.15, 6.12, 18.0], [-1.58, 3.87, 18.1], [3.15, 4.5, 19.18], [4.73, 5.13, 20.26], [3.15, 7.38, 20.36], [-1.58, 2.25, 21.44], [3.15, 6.12, 22.53], [-1.58, 3.87, 22.62], [3.15, 4.52, 23.68], [4.73, 5.13, 24.71], [3.15, 7.45, 24.95], [4.72, 6.68, 25.94], [3.16, 5.9, 26.94], [-1.65, 3.48, 27.37], [3.01, 4.18, 28.33], [4.55, 4.96, 29.48], [-1.05, 6.8, 46.92], [-5.0, 9.17, 46.22], [-1.85, 4.95, 46.08], [2.22, 9.26, 46.53], [-0.92, 3.41, 44.66], [4.65, 5.53, 44.62], [1.4, 3.37, 44.52], [-4.14, 7.8, 44.33], [2.12, 8.95, 42.61], [-1.7, 4.43, 42.46], [-4.87, 8.99, 42.46], [-0.87, 6.8, 42.38], [-4.02, 7.91, 40.58], [1.47, 3.3, 40.45], [4.6, 5.59, 40.44], [-1.02, 3.3, 40.32], [-1.02, 6.67, 38.55], [-4.84, 8.93, 38.42], [-1.71, 4.46, 38.42], [2.29, 9.03, 38.29], [-0.87, 3.41, 36.53], [4.62, 5.55, 36.4], [1.44, 3.34, 36.39], [-4.18, 7.8, 36.27], [2.05, 9.08, 34.37], [-1.78, 4.51, 34.54], [-4.88, 8.94, 34.38], [-0.85, 6.77, 34.22], [-4.22, 7.99, 32.39], [1.29, 4.23, 31.25], [4.98, 5.69, 32.47], [-0.44, 3.33, 32.79], [-1.63, 6.51, 30.47], [0.35, 6.47, 28.76], [-1.93, 4.37, 31.32], [2.26, 7.81, 31.0], [5.26, 4.55, 46.92], [1.31, 6.92, 46.22], [-1.85, 11.7, 46.08], [2.22, 2.51, 46.53], [-0.92, 10.16, 44.66], [-1.66, 7.78, 44.62], [1.4, 10.12, 44.52], [2.17, 5.55, 44.33], [2.12, 2.2, 42.61], [-1.7, 11.18, 42.46], [1.44, 6.74, 42.46], [5.43, 4.55, 42.38], [2.29, 5.66, 40.58], [1.47, 10.06, 40.45], [-1.71, 7.84, 40.44], [-1.02, 10.05, 40.32], [5.29, 4.42, 38.55], [1.47, 6.68, 38.42], [-1.71, 11.21, 38.42], [2.29, 2.28, 38.29], [-0.87, 10.16, 36.53], [-1.69, 7.8, 36.4], [1.44, 10.09, 36.39], [2.13, 5.55, 36.27], [1.96, 2.22, 34.4], [-1.87, 11.14, 34.44], [1.48, 6.84, 34.38], [5.42, 4.42, 34.32], [2.63, 6.08, 32.35], [1.33, 10.11, 31.7], [-1.94, 7.78, 32.39], [-1.02, 9.89, 32.47], [5.53, 4.13, 30.5], [-3.67, 6.38, 28.75], [-1.85, 10.96, 30.68], [2.32, 2.48, 29.81]], "relaxed_positions_A": [[-3.16, 7.17, 6.84], [-1.58, 6.72, 7.93], [-3.16, 6.11, 9.02], [-1.58, 8.41, 8.98], [3.15, 9.01, 10.15], [-1.58, 5.13, 11.23], [-3.15, 7.39, 11.32], [-1.58, 6.75, 12.39], [-3.15, 6.12, 13.48], [-1.58, 8.37, 13.57], [-3.15, 4.5, 14.65], [-1.58, 5.13, 15.74], [-3.15, 7.38, 15.83], [-1.58, 6.75, 16.92], [-3.15, 6.12, 18.0], [-1.58, 8.37, 18.1], [-3.15, 4.5, 19.18], [-1.58, 5.13, 20.26], [-3.15, 7.38, 20.36], [-1.58, 6.75, 21.44], [-3.15, 6.12, 22.53], [-1.58, 8.37, 22.62], [-3.15, 4.5, 23.71], [-1.58, 5.15, 24.77], [-3.12, 7.44, 24.91], [-1.56, 6.75, 25.97], [-3.15, 5.94, 26.92], [-1.45, 8.06, 27.47], [3.24, 7.76, 28.9], [-1.34, 3.36, 29.9], [3.15, 2.66, 6.84], [-1.58, 11.22, 7.93], [-3.16, 10.61, 9.02], [4.73, 3.91, 8.98], [-3.16, 9.01, 10.15], [-1.58, 9.64, 11.23], [3.15, 2.89, 11.32], [-1.58, 11.25, 12.39], [-3.15, 10.62, 13.48], [4.73, 3.87, 13.57], [-3.15, 9.0, 14.65], [-1.58, 9.63, 15.74], [3.15, 2.88, 15.83], [-1.58, 11.25, 16.92], [-3.15, 10.62, 18.0], [4.73, 3.87, 18.1], [-3.15, 9.0, 19.18], [-1.58, 9.63, 20.26], [3.15, 2.88, 20.36], [-1.58, 11.25, 21.44], [-3.15, 10.62, 22.53], [4.73, 3.87, 22.62], [-3.14, 9.0, 23.69], [-1.57, 9.66, 24.77], [3.14, 2.93, 24.87], [-1.57, 11.3, 25.95], [-3.17, 10.64, 26.94], [4.67, 3.77, 27.26], [-3.0, 9.0, 28.28], [-1.48, 10.06, 29.1], [-0.0, 2.66, 6.84], [1.57, 2.21, 7.93], [-0.0, 1.61, 9.02], [1.58, 3.91, 8.98], [6.31, 4.5, 10.15], [-4.73, 9.64, 11.23], [-0.0, 2.89, 11.32], [1.58, 2.25, 12.39], [0.0, 1.62, 13.48], [1.58, 3.87, 13.57], [0.0, 0.0, 14.65], [-4.73, 9.63, 15.74], [0.0, 2.88, 15.83], [1.58, 2.25, 16.92], [0.0, 1.62, 18.0], [1.58, 3.87, 18.1], [0.0, 0.0, 19.18], [-4.73, 9.63, 20.26], [0.0, 2.88, 20.36], [1.58, 2.25, 21.44], [0.0, 1.62, 22.53], [1.58, 3.87, 22.62], [-6.31, 8.99, 23.68], [-4.72, 9.6, 24.77], [-0.04, 2.89, 24.87], [1.56, 2.23, 25.89], [0.02, 1.39, 26.83], [1.47, 3.8, 27.1], [0.01, 13.51, 28.39], [-4.43, 10.06, 29.27], [-0.0, 7.17, 6.84], [1.57, 6.72, 7.93], [-0.0, 6.11, 9.02], [1.58, 8.41, 8.98], [-0.0, 4.5, 10.15], [1.58, 5.13, 11.23], [-0.0, 7.39, 11.32], [1.58, 6.75, 12.39], [0.0, 6.12, 13.48], [1.58, 8.37, 13.57], [0.0, 4.5, 14.65], [1.58, 5.13, 15.74], [0.0, 7.38, 15.83], [1.58, 6.75, 16.92], [0.0, 6.12, 18.0], [1.58, 8.37, 18.1], [0.0, 4.5, 19.18], [1.58, 5.13, 20.26], [0.0, 7.38, 20.36], [1.58, 6.75, 21.44], [0.0, 6.12, 22.53], [1.58, 8.37, 22.62], [-0.01, 4.51, 23.7], [1.57, 5.19, 24.73], [0.02, 7.43, 24.93], [1.57, 6.72, 26.0], [-0.03, 5.92, 26.92], [1.57, 7.84, 27.77], [-0.02, 3.78, 28.46], [1.43, 4.94, 29.41], [-0.0, 11.67, 6.84], [1.57, 11.22, 7.93], [-0.0, 10.61, 9.02], [-4.73, 8.41, 8.98], [-0.0, 9.01, 10.15], [1.58, 9.64, 11.23], [-0.0, 11.89, 11.32], [-4.73, 6.75, 12.39], [0.0, 10.62, 13.48], [-4.73, 8.37, 13.57], [0.0, 9.0, 14.65], [1.58, 9.63, 15.74], [0.0, 11.88, 15.83], [-4.73, 6.75, 16.92], [0.0, 10.62, 18.0], [-4.73, 8.37, 18.1], [0.0, 9.0, 19.18], [1.58, 9.63, 20.26], [0.0, 11.88, 20.36], [-4.73, 6.75, 21.44], [0.0, 10.62, 22.53], [-4.73, 8.37, 22.62], [0.0, 9.01, 23.71], [1.58, 9.66, 24.79], [0.01, 11.93, 24.88], [-4.71, 6.78, 25.95], [0.01, 10.59, 26.92], [-4.64, 8.0, 27.65], [0.08, 9.03, 28.48], [1.19, 10.12, 29.75], [3.15, 7.17, 6.84], [4.73, 6.72, 7.93], [3.15, 6.11, 9.02], [-1.58, 3.91, 8.98], [3.15, 4.5, 10.15], [4.73, 5.13, 11.23], [3.15, 7.39, 11.32], [-1.58, 2.25, 12.39], [3.15, 6.12, 13.48], [-1.58, 3.87, 13.57], [3.15, 4.5, 14.65], [4.73, 5.13, 15.74], [3.15, 7.38, 15.83], [-1.58, 2.25, 16.92], [3.15, 6.12, 18.0], [-1.58, 3.87, 18.1], [3.15, 4.5, 19.18], [4.73, 5.13, 20.26], [3.15, 7.38, 20.36], [-1.58, 2.25, 21.44], [3.15, 6.12, 22.53], [-1.58, 3.87, 22.62], [3.15, 4.51, 23.68], [4.73, 5.12, 24.71], [3.15, 7.42, 24.95], [4.71, 6.67, 25.94], [3.15, 5.9, 26.95], [-1.65, 3.49, 27.36], [3.0, 4.2, 28.31], [4.51, 4.99, 29.49], [-1.05, 6.8, 46.91], [-4.99, 9.17, 46.21], [-1.84, 4.95, 46.07], [2.22, 9.25, 46.52], [-0.92, 3.4, 44.65], [4.65, 5.52, 44.61], [1.4, 3.36, 44.51], [-4.14, 7.79, 44.32], [2.12, 8.94, 42.6], [-1.7, 4.42, 42.45], [-4.86, 8.98, 42.45], [-0.87, 6.79, 42.37], [-4.02, 7.9, 40.57], [1.47, 3.3, 40.44], [4.6, 5.58, 40.43], [-1.02, 3.29, 40.31], [-1.02, 6.67, 38.54], [-4.84, 8.92, 38.41], [-1.71, 4.46, 38.41], [2.29, 9.03, 38.28], [-0.86, 3.4, 36.52], [4.62, 5.55, 36.39], [1.44, 3.33, 36.38], [-4.18, 7.79, 36.26], [2.02, 9.08, 34.34], [-1.81, 4.49, 34.55], [-4.87, 8.93, 34.36], [-0.86, 6.75, 34.2], [-4.23, 8.0, 32.34], [1.25, 4.22, 31.22], [4.98, 5.68, 32.49], [-0.45, 3.3, 32.81], [-1.63, 6.51, 30.47], [0.38, 6.48, 28.77], [-1.94, 4.37, 31.32], [2.26, 7.79, 30.97], [5.26, 4.55, 46.91], [1.31, 6.92, 46.21], [-1.84, 11.7, 46.07], [2.22, 2.5, 46.52], [-0.92, 10.15, 44.65], [-1.66, 7.77, 44.61], [1.4, 10.11, 44.51], [2.17, 5.54, 44.32], [2.12, 2.19, 42.6], [-1.7, 11.17, 42.45], [1.44, 6.73, 42.45], [5.44, 4.54, 42.37], [2.29, 5.65, 40.57], [1.47, 10.05, 40.44], [-1.71, 7.83, 40.43], [-1.02, 10.04, 40.31], [5.29, 4.41, 38.54], [1.47, 6.67, 38.41], [-1.71, 11.21, 38.41], [2.29, 2.28, 38.28], [-0.86, 10.15, 36.52], [-1.69, 7.8, 36.39], [1.44, 10.08, 36.38], [2.13, 5.54, 36.26], [1.96, 2.22, 34.38], [-1.87, 11.12, 34.44], [1.48, 6.83, 34.37], [5.43, 4.39, 34.31], [2.62, 6.06, 32.31], [1.33, 10.09, 31.7], [-1.95, 7.79, 32.38], [-1.03, 9.89, 32.44], [5.5, 4.13, 30.48], [-3.69, 6.35, 28.74], [-1.82, 10.96, 30.63], [2.36, 2.49, 29.82]], "largest_force_eV_per_A": 0.062}, "notes_on_the_results": {"warnings": ["The slab of PtO₂ carries a field, by which its levels are put 0.16 eV higher at the interface than in its middle. The values are less sure for that.", "Alone, the slab of PtO₂ has states deep in its gap, as a face that isn't fully reconstructed does. Its bare levels, the dipole and the work may therefore be far from a real surface's, and so may the line-up where the crystals hardly bond.", "The joined cell has next to no gap in r²SCAN, so the offsets depend on how the states there are filled.", "The joined cell has rearranged, moving an atom of O in PtO₂ by 1.9 Å and an atom of Mg in MgGeP₂ by 3.2 Å, and another search could end elsewhere.", "The crystals have begun to react or mix, and the values include that. These atoms have lost at least half of their shortest bonds to their own crystal, and are bonded to the other: 1 O of PtO₂ (from Pt to Mg) and 1 Mg of MgGeP₂ (from P to O)."]}, "run_times": ["structure search with the learned potential PET-MAD and D3 (252 atoms): 952 s on 16 vCPUs (AMD EPYC).", "r²SCAN+rVV10 potentials and edges of a bulk crystal in our DFT code, 2 runs (6 to 8 atoms): 5 s each on 16 vCPUs (AMD EPYC).", "HSE06 band edges of a bulk crystal in our DFT code, 2 runs (6 to 8 atoms): 6 to 10 s each on 16 vCPUs (AMD EPYC).", "r²SCAN+rVV10 relaxation of a slab in our DFT code, 3 runs (72 to 252 atoms): 61 to 929 s each on 16 vCPUs (Intel Xeon).", "r²SCAN+rVV10 single point of a slab in our DFT code, 3 runs (72 to 252 atoms): 114 to 531 s each on 16 vCPUs (Intel Xeon)."]}